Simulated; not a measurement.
{"series": "Adsorption of the compounds MCl4 on α-cristobalite SiO₂(101) with 4.9 NH₂ per nm², beyond DFT", "what_changes": "the central atom M", "about": "These values are gathered from the members' own records, and the series may have further members that aren't given here. A pair of members is compared in the methods that have both. The methods disagree on it if two put it in opposite orders, each by more than any stated margin, and it's otherwise too close to tell if one is within that margin. Signs are counted likewise. A percentage is null where the mean size is within the margin. Agreement between methods doesn't show that they're right.", "quantities": [{"quantity": "adsorption energy, in eV", "methods_and_checks": ["Plane-wave PAW DFT, with one adsorbate in a periodic slab's cell. A learned potential proposed the poses, r²SCAN+rVV10 relaxed the best, and the other functionals took its lowest structure, which they relaxed again on metals and left as it was elsewhere, so another form may be lower in them. Each value is for the lowest structure found in which the adsorbate stays whole, counted from the clean slab and the free adsorbate, and is negative for binding. A member that reacted in every start, or in effect in its lowest structure, is missing. Reactions weren't searched for and no barrier was calculated, so a member with no remark on a lower product may be only metastable too. Members can also differ in their cell, as each one's coverage shows, and unlike surfaces in their slab's thickness and in how fully they're ended. The methods beyond DFT are single points on r²SCAN+rVV10's structures. The RPA takes the whole slab and PBEsol's orbitals, and rSE adds renormalised single excitations. A CCSD(T)-corrected value is RPA+rSE's on the slab, or failing that r²SCAN+rVV10's, plus CCSD(T)'s difference from it on a capped cluster."], "members": [{"member": "SiCl4", "note": "0.6 per nm²; Si bonded to the surface's N at 1.98 Å; counted from a metastable form of the clean slab; in r²SCAN+rVV10 its class is unchecked against measurements; in CCSD(T) its class is unchecked against measurements", "CCSD(T)-corrected": -0.43, "RPA+rSE": -0.51, "RPA": -0.34, "r²SCAN+rVV10": -0.53, "rev-vdW-DF2": -0.46, "RPBE-D3": -0.41, "HSE06-D3": -0.65, "ωB97M-V": -0.54}, {"member": "HfCl4", "note": "0.6 per nm²; Hf bonded to the surface's N at 2.34 Å, hydrogen-bonded; counted from a metastable form of the clean slab; in r²SCAN+rVV10 its class is unchecked against measurements; in CCSD(T) its class is unchecked against measurements", "CCSD(T)-corrected": -1.7, "RPA+rSE": -1.78, "RPA": -1.51, "r²SCAN+rVV10": -1.72, "rev-vdW-DF2": -1.43, "RPBE-D3": -1.37, "HSE06-D3": -1.81, "ωB97M-V": -1.85}], "agreement": {"margin": 0.05, "all methods": {"on_each_member's_sign": {"agree": 2, "disagree": 0}, "on_each_pair's_order": {"agree": 1, "disagree": 0}}, "RPA+rSE against CCSD(T)-corrected": {"on_each_member's_sign": {"agree": 2, "disagree": 0}, "on_each_pair's_order": {"agree": 1, "disagree": 0}, "mean_difference": -0.08, "mean_absolute_difference_as_percent_of_the_mean_size": 7.5, "mean_absolute_difference_in_changes_between_members_as_percent_of_their_mean_size": 0.0}, "RPA against CCSD(T)-corrected": {"on_each_member's_sign": {"agree": 2, "disagree": 0}, "on_each_pair's_order": {"agree": 1, "disagree": 0}, "mean_difference": 0.14, "mean_absolute_difference_as_percent_of_the_mean_size": 13.1, "mean_absolute_difference_in_changes_between_members_as_percent_of_their_mean_size": 7.9}, "r²SCAN+rVV10 against CCSD(T)-corrected": {"on_each_member's_sign": {"agree": 2, "disagree": 0}, "on_each_pair's_order": {"agree": 1, "disagree": 0}, "mean_difference": -0.06, "mean_absolute_difference_as_percent_of_the_mean_size": 5.6, "mean_absolute_difference_in_changes_between_members_as_percent_of_their_mean_size": 6.3}, "rev-vdW-DF2 against CCSD(T)-corrected": {"on_each_member's_sign": {"agree": 2, "disagree": 0}, "on_each_pair's_order": {"agree": 1, "disagree": 0}, "mean_difference": 0.12, "mean_absolute_difference_as_percent_of_the_mean_size": 14.1, "mean_absolute_difference_in_changes_between_members_as_percent_of_their_mean_size": 23.6}, "RPBE-D3 against CCSD(T)-corrected": {"on_each_member's_sign": {"agree": 2, "disagree": 0}, "on_each_pair's_order": {"agree": 1, "disagree": 0}, "mean_difference": 0.175, "mean_absolute_difference_as_percent_of_the_mean_size": 16.4, "mean_absolute_difference_in_changes_between_members_as_percent_of_their_mean_size": 24.4}, "HSE06-D3 against CCSD(T)-corrected": {"on_each_member's_sign": {"agree": 2, "disagree": 0}, "on_each_pair's_order": {"agree": 1, "disagree": 0}, "mean_difference": -0.165, "mean_absolute_difference_as_percent_of_the_mean_size": 15.5, "mean_absolute_difference_in_changes_between_members_as_percent_of_their_mean_size": 8.7}, "ωB97M-V against CCSD(T)-corrected": {"on_each_member's_sign": {"agree": 2, "disagree": 0}, "on_each_pair's_order": {"agree": 1, "disagree": 0}, "mean_difference": -0.13, "mean_absolute_difference_as_percent_of_the_mean_size": 12.2, "mean_absolute_difference_in_changes_between_members_as_percent_of_their_mean_size": 3.1}}}]}